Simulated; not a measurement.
{"formula": "GdNi2Ir3", "space_group": "P6/mmm", "property": "magnetic ground state among collinear orders", "method": {"name": "r²SCAN", "program": "dft", "known_error": "On compounds whose moments are Gd's in our tests, it told rightly whether a magnet has a net moment or is an antiferromagnet in 74 of 88, and gave a net moment to 14 of the 68 antiferromagnets. Its competing phases and elements may have used any of our builds. Put on one zero, their energies agreed within 0.13 meV per atom in nine of ten, but about one magnetic run in fifty ended in another state."}, "notes": ["The moments are spins alone, and a site's is that within a sphere whose radius is about 0.4 of its atom's shortest bond.", "The values with spin–orbit coupling rest on a further run, with no atom moved and the spins started along c. All the others leave it out.", "The polarisation is averaged over about 0.1 eV.", "r²SCAN can choose the wrong magnetic order in a metal."], "caution": "Some of these results are doubtful; see the notes after them.", "structure": {"cell": {"a": 5.201, "c": 4.02}, "sites": [["Gd", "1a", 0, 0, 0], ["Ni", "2c", "1/3", "2/3", 0], ["Ir", "3g", 0.5, 0, 0.5]], "relaxed_in": "r²SCAN", "starting_structure": "a guess, made by putting other elements into a known structure and scaling its cell"}, "values": {"magnetic_order": "ferromagnetic", "kind_of_order_is_decided_in_this_method": false, "net_moment_μB_per_formula_unit": 6.86, "magnetisation_T": 0.85, "site_moments_μB": {"Gd": 7.03, "Ni": -0.05, "Ir": -0.06}, "spin_polarisation_at_fermi_level_percent": 1, "with_spin_orbit": {"sizes_of_spin_moments_μB": {"Gd": 7.01}, "net_spin_moment_μB_per_formula_unit": 6.83}, "without_it_on_the_same_k_points": {"sizes_of_spin_moments_μB": {"Gd": 7.04}, "net_spin_moment_μB_per_formula_unit": 6.89}, "list_of_orders": [{"order": "parallel spins", "energy_meV_per_magnetic_atom": 0}, {"order": "spins opposed in all of the Gd–Gd pairs at 4.02 Å and 2/3 at 5.20 Å", "energy_meV_per_magnetic_atom": 2.4}, {"order": "spins opposed in none of the Gd–Gd pairs at 4.02 Å and 2/3 at 5.20 Å", "energy_meV_per_magnetic_atom": 4.6}, {"order": "spins opposed in all of the Gd–Gd pairs at 4.02 Å and none at 5.20 Å", "energy_meV_per_magnetic_atom": 6.6}]}, "ground_state": {"method": "r²SCAN", "program": "dft", "energy_above_hull_meV_per_atom": 3}, "notes_on_the_results": {"notes": ["By their coarse meshes of k-points, the list's energies can be several meV off.", "The magnetic order is undecided, since the lowest states are too close to rank with confidence. One of them has opposed spins and no net moment, and the values are for another.", "This is the lowest state found from four collinear starts. The list's distances and energies, per Gd, are from rougher runs with fewer k-points, on the structure relaxed from parallel spins. With the full k-points, and relaxed only where that promised a gain, the best other state lies 3.2 meV per Gd higher."]}}